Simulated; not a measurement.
{"material": "amorphous Si₈₄Ta₁₆ oxynitride with 26% N", "family": "silicate, aluminate and oxynitride glasses", "design": {"Al": 0, "Mg": 0, "Sr": 0, "La": 0, "Y": 0, "Sc": 0, "Ta": 16, "Ti": 0, "nitrogen": 26}, "nominal_atomic_percent": {"Si": 29.57, "Ta": 5.63, "O": 47.95, "N": 16.85}, "method": "One small cell of this glass, which a learned potential quenched from the melt. r²SCAN in the DFT code relaxed the atoms without spin, in a cell whose volume the potential had set, and HSE06 was run on the result. A gap lies between a cell's highest filled and lowest empty levels at Γ, so tail and defect states count. The formation energy is from the elements' crystals and O₂ and N₂ molecules, with no correction. The quench is many orders of magnitude faster than any real melt's, and the glass has no hydrogen or pores, so a deposited film may be denser or lighter. This composition may crystallise, unmix or lose nitrogen when it is really melted.", "check_against_measurements": "None of these values has been checked against measurements.", "atoms_in_the_cell": {"N": 14, "O": 39, "Si": 25, "Ta": 4}, "shows_crystalline_order": false, "formation_energy_ev_per_atom": -2.318, "r2scan_gap_ev": 2.261, "hse06_gap_ev": 3.146, "relaxation": {"converged": true, "steps": 7, "energy_change_ev": -0.231, "largest_force_left_ev_per_angstrom": 0.058}, "structure_from_the_learned_potential": {"cubic_cell_side_angstrom": 10.454, "positions_angstrom": {"N": [[8.035, 8.224, 9.422], [0.094, 2.488, 8.499], [0.204, 8.146, 9.541], [7.045, 3.303, 9.402], [2.249, 6.359, 9.925], [5.01, 9.907, 1.267], [10.071, 10.22, 7.66], [6.721, 1.644, 1.133], [2.033, 8.34, 7.672], [1.992, 7.55, 4.274], [3.861, 1.997, 1.156], [5.265, 3.703, 7.778], [8.978, 6.045, 8.021], [4.785, 4.662, 0.008]], "O": [[9.678, 6.125, 0.204], [5.32, 8.485, 9.478], [1.282, 1.92, 0.579], [0.425, 6.711, 6.257], [2.322, 2.424, 3.294], [5.704, 6.041, 5.113], [2.842, 8.996, 10.205], [2.075, 0.693, 7.833], [4.289, 7.219, 1.073], [7.711, 2.512, 3.612], [0.897, 4.286, 0.173], [9.818, 10.177, 0.847], [3.822, 8.242, 5.735], [9.386, 4.744, 5.656], [9.215, 1.736, 5.634], [5.684, 0.931, 3.451], [2.648, 3.318, 7.956], [10.423, 8.663, 2.896], [1.346, 2.307, 5.922], [9.263, 2.783, 0.52], [1.547, 4.581, 4.724], [3.188, 4.79, 1.746], [1.627, 0.177, 2.247], [6.349, 8.187, 7.164], [7.118, 1.567, 7.294], [8.326, 0.952, 9.442], [3.665, 9.813, 3.611], [10.109, 3.301, 3.605], [6.113, 8.789, 3.786], [9.669, 0.716, 3.26], [3.386, 5.551, 6.856], [8.298, 7.177, 5.537], [1.707, 9.906, 5.543], [3.694, 3.292, 5.507], [5.496, 3.528, 2.571], [5.306, 1.188, 9.32], [1.269, 6.63, 1.776], [6.291, 6.123, 8.859], [10.159, 6.072, 3.592]], "Si": [[0.741, 7.257, 3.163], [3.805, 3.978, 6.994], [4.354, 8.656, 0.302], [1.905, 7.956, 9.341], [6.519, 7.729, 8.717], [0.266, 2.878, 10.229], [5.174, 9.905, 3.021], [2.247, 3.086, 4.774], [6.088, 2.286, 8.328], [9.31, 6.96, 9.297], [9.314, 6.203, 6.442], [1.554, 2.219, 7.561], [0.069, 10.166, 2.321], [5.182, 1.032, 0.52], [4.354, 3.672, 1.403], [5.899, 4.595, 9.17], [2.283, 1.628, 1.837], [1.33, 9.85, 7.16], [0.832, 5.86, 0.42], [6.417, 2.193, 2.743], [3.591, 5.846, 0.505], [2.81, 9.007, 4.676], [9.181, 2.04, 4.028], [10.388, 4.692, 4.384], [7.846, 2.237, 10.453]], "Ta": [[2.314, 6.962, 6.222], [6.435, 7.594, 5.338], [9.078, 1.455, 7.477], [9.392, 9.616, 9.552]]}}, "structure_relaxed_by_dft": {"cubic_cell_side_angstrom": 10.454, "positions_angstrom": {"N": [[8.029, 8.203, 9.456], [0.084, 2.492, 8.498], [0.202, 8.231, 9.56], [7.073, 3.299, 9.352], [2.254, 6.378, 9.934], [5.008, 9.914, 1.249], [10.026, 10.216, 7.637], [6.688, 1.701, 1.12], [1.984, 8.351, 7.686], [1.977, 7.559, 4.286], [3.842, 2.007, 1.159], [5.266, 3.678, 7.766], [9.005, 6.068, 8.009], [4.795, 4.634, 10.451]], "O": [[9.724, 6.155, 0.182], [5.319, 8.499, 9.419], [1.238, 1.912, 0.595], [0.499, 6.58, 6.27], [2.3, 2.395, 3.297], [5.796, 6.096, 5.159], [2.87, 9.006, 10.199], [2.047, 0.684, 7.851], [4.34, 7.215, 1.021], [7.686, 2.486, 3.624], [0.928, 4.283, 0.175], [9.736, 10.201, 0.903], [3.798, 8.261, 5.751], [9.389, 4.711, 5.668], [9.214, 1.781, 5.659], [5.639, 0.94, 3.424], [2.666, 3.293, 7.959], [10.403, 8.639, 2.889], [1.364, 2.29, 5.929], [9.242, 2.842, 0.525], [1.539, 4.551, 4.683], [3.21, 4.819, 1.746], [1.603, 0.151, 2.233], [6.428, 8.167, 7.147], [7.092, 1.488, 7.294], [8.362, 0.99, 9.443], [3.652, 9.82, 3.608], [10.082, 3.293, 3.605], [6.085, 8.788, 3.76], [9.676, 0.696, 3.321], [3.386, 5.547, 6.893], [8.386, 7.181, 5.505], [1.702, 9.912, 5.545], [3.687, 3.3, 5.491], [5.474, 3.546, 2.594], [5.299, 1.204, 9.324], [1.274, 6.627, 1.788], [6.272, 6.116, 8.856], [10.143, 6.066, 3.613]], "Si": [[0.73, 7.241, 3.183], [3.804, 3.967, 6.983], [4.384, 8.659, 0.27], [1.907, 7.978, 9.357], [6.529, 7.715, 8.695], [0.246, 2.896, 10.231], [5.161, 9.899, 3.013], [2.239, 3.072, 4.772], [6.102, 2.269, 8.313], [9.328, 6.982, 9.291], [9.347, 6.18, 6.429], [1.55, 2.215, 7.567], [0.038, 10.15, 2.338], [5.162, 1.048, 0.513], [4.355, 3.681, 1.403], [5.905, 4.575, 9.149], [2.261, 1.608, 1.834], [1.31, 9.857, 7.145], [0.856, 5.859, 0.43], [6.39, 2.201, 2.746], [3.623, 5.849, 0.488], [2.806, 9.003, 4.68], [9.167, 2.036, 4.044], [10.379, 4.678, 4.392], [7.841, 2.261, 10.448]], "Ta": [[2.331, 6.967, 6.242], [6.544, 7.634, 5.319], [9.061, 1.451, 7.493], [9.341, 9.615, 9.591]]}}, "run_times": ["a learned potential's quench at 7 K/ps in LAMMPS, 4 melts to a run, 4 runs (398 to 403 atoms): 3,534 to 4,655 s each on 4 vCPUs (AMD EPYC).", "a learned potential's quench of 6 small cells in LAMMPS (82 atoms): 228 s on 4 vCPUs (AMD EPYC).", "r²SCAN relaxation, 6 runs (77 to 82 atoms): 26 to 93 s each on 16 vCPUs (AMD EPYC, Intel Xeon).", "r²SCAN single point, 6 runs (77 to 82 atoms): 5 to 28 s each on 16 vCPUs (AMD EPYC, Intel Xeon).", "HSE06 single point, 6 runs (77 to 82 atoms): 12 to 44 s each on 16 vCPUs (AMD EPYC, Intel Xeon)."]}